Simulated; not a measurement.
{"series": "Paramagnetic pairs with Ag on a site of Zn in wurtzite ZnO, at the charge +1", "what_changes": "its partner (a small v is a vacancy)", "about": "These values are gathered from the members' own records, and the series may have further members that aren't given here. A pair of members is compared in the methods that have both. The methods disagree on it if two put it in opposite orders, each by more than any stated margin, and it's otherwise too close to tell if one is within that margin. Signs are counted likewise. A percentage is null where the mean size is within the margin. Agreement between methods doesn't show that they're right.", "quantities": [{"quantity": "the principal hyperfine coupling of ¹⁷O, for the shell and along the axis where it's largest in HSE06, in MHz", "methods_and_checks": ["These are calculated by DFT in VASP, in HSE06, a dielectric-dependent PBE0, r²SCAN and PBEsol, all at HSE06's static structure, with no spin–orbit coupling. Even in the hybrids, a small isotropic part can be off by tens of per cent or more for that reason, as each record's tests on radicals show. Each cell has one k-point. For the same spin density a coupling goes as 1/S. Against measured couplings, HSE06's median error in size was 7% for nuclei other than transition-metal guests' own, which passed our check, and 39% for those, which missed it: d³ and d⁵ ions were too small, and the d⁷ and d⁸ ions of Co, Ni and Cu too large."], "members": [{"member": "Al_Zn, S = 1/2", "HSE06": -139.0, "DD-PBE0": -136.0, "r²SCAN": -127.0, "PBEsol": -90.9}, {"member": "F_O, S = 1/2", "HSE06": -133.0, "DD-PBE0": -130.0, "r²SCAN": -129.0, "PBEsol": -98.5}, {"member": "Ga_Zn, S = 1/2", "HSE06": -124.0, "DD-PBE0": -122.0, "r²SCAN": -119.0, "PBEsol": -89.2}, {"member": "H_i, S = 1/2", "note": "its one k-point may be rough", "HSE06": -135.0, "DD-PBE0": -133.0, "r²SCAN": -129.0, "PBEsol": -96.5}, {"member": "In_Zn, S = 1/2", "HSE06": -106.0, "DD-PBE0": -105.0, "r²SCAN": -103.0, "PBEsol": -78.4}, {"member": "Li_i, S = 1/2", "HSE06": -84.0, "DD-PBE0": -82.3, "r²SCAN": -79.9, "PBEsol": -52.8}, {"member": "Mg_Zn, S = 1", "HSE06": -90.3, "DD-PBE0": -87.8, "r²SCAN": -75.2, "PBEsol": -50.2}, {"member": "N_O, S = 1/2", "note": "another state is close; never the lowest charge", "HSE06": -92.8, "DD-PBE0": -91.1, "r²SCAN": -113.0, "PBEsol": -82.9}, {"member": "v_Zn, S = 1", "note": "another state is close. In PBEsol this coupling differs between the one k-point and a mesh by 11% of the larger.", "HSE06": -154.0, "DD-PBE0": -151.0, "r²SCAN": -122.0, "PBEsol": -58.6}], "agreement": {"margin": 1.0, "all methods": {"on_each_member's_sign": {"agree": 9, "disagree": 0}, "on_each_pair's_order": {"agree": 25, "disagree": 11}}, "DD-PBE0 against HSE06": {"on_each_member's_sign": {"agree": 9, "disagree": 0}, "on_each_pair's_order": {"agree": 36, "disagree": 0}, "mean_difference": 2.21, "mean_absolute_difference_as_percent_of_the_mean_size": 1.9, "mean_absolute_difference_in_changes_between_members_as_percent_of_their_mean_size": 2.8}, "r²SCAN against HSE06": {"on_each_member's_sign": {"agree": 9, "disagree": 0}, "on_each_pair's_order": {"agree": 28, "disagree": 7, "too_close_to_tell": 1}, "mean_difference": 6.78, "mean_absolute_difference_as_percent_of_the_mean_size": 9.6, "mean_absolute_difference_in_changes_between_members_as_percent_of_their_mean_size": 48.9}, "PBEsol against HSE06": {"on_each_member's_sign": {"agree": 9, "disagree": 0}, "on_each_pair's_order": {"agree": 25, "disagree": 11}, "mean_difference": 40.0, "mean_absolute_difference_as_percent_of_the_mean_size": 34.0, "mean_absolute_difference_in_changes_between_members_as_percent_of_their_mean_size": 79.1}}}, {"quantity": "the principal hyperfine coupling of ⁶⁷Zn, for the shell and along the axis where it's largest in HSE06, in MHz", "methods_and_checks": ["These are calculated by DFT in VASP, in HSE06, a dielectric-dependent PBE0, r²SCAN and PBEsol, all at HSE06's static structure, with no spin–orbit coupling. Even in the hybrids, a small isotropic part can be off by tens of per cent or more for that reason, as each record's tests on radicals show. Each cell has one k-point. For the same spin density a coupling goes as 1/S. Against measured couplings, HSE06's median error in size was 7% for nuclei other than transition-metal guests' own, which passed our check, and 39% for those, which missed it: d³ and d⁵ ions were too small, and the d⁷ and d⁸ ions of Co, Ni and Cu too large."], "members": [{"member": "Al_Zn, S = 1/2", "HSE06": -10.0, "DD-PBE0": -9.94, "r²SCAN": -11.9, "PBEsol": -9.21}, {"member": "F_O, S = 1/2", "HSE06": -7.13, "DD-PBE0": -7.06, "r²SCAN": -8.43, "PBEsol": -6.1}, {"member": "Ga_Zn, S = 1/2", "HSE06": -6.74, "DD-PBE0": -6.68, "r²SCAN": -7.89, "PBEsol": -5.96}, {"member": "H_i, S = 1/2", "note": "its one k-point may be rough", "HSE06": -8.42, "DD-PBE0": -8.36, "r²SCAN": -9.85, "PBEsol": -7.3}, {"member": "In_Zn, S = 1/2", "HSE06": -7.39, "DD-PBE0": -7.33, "r²SCAN": -8.31, "PBEsol": -6.06}, {"member": "Li_i, S = 1/2", "HSE06": -12.9, "DD-PBE0": -12.8, "r²SCAN": -13.5, "PBEsol": -9.71}, {"member": "Mg_Zn, S = 1", "HSE06": -7.28, "DD-PBE0": -7.23, "r²SCAN": -7.64, "PBEsol": -5.77}, {"member": "N_O, S = 1/2", "note": "another state is close; never the lowest charge", "HSE06": -68.2, "DD-PBE0": -65.4, "r²SCAN": -38.4, "PBEsol": -19.0}, {"member": "v_Zn, S = 1", "note": "another state is close", "HSE06": -12.5, "DD-PBE0": -12.7, "r²SCAN": -13.1, "PBEsol": -9.88}], "agreement": {"margin": 1.0, "all methods": {"on_each_member's_sign": {"agree": 9, "disagree": 0}, "on_each_pair's_order": {"agree": 27, "disagree": 0, "too_close_to_tell": 9}}, "DD-PBE0 against HSE06": {"on_each_member's_sign": {"agree": 9, "disagree": 0}, "on_each_pair's_order": {"agree": 29, "disagree": 0, "too_close_to_tell": 7}, "mean_difference": 0.34, "mean_absolute_difference_as_percent_of_the_mean_size": 2.5, "mean_absolute_difference_in_changes_between_members_as_percent_of_their_mean_size": 4.4}, "r²SCAN against HSE06": {"on_each_member's_sign": {"agree": 9, "disagree": 0}, "on_each_pair's_order": {"agree": 29, "disagree": 0, "too_close_to_tell": 7}, "mean_difference": 2.39, "mean_absolute_difference_as_percent_of_the_mean_size": 27.1, "mean_absolute_difference_in_changes_between_members_as_percent_of_their_mean_size": 47.8}, "PBEsol against HSE06": {"on_each_member's_sign": {"agree": 9, "disagree": 0}, "on_each_pair's_order": {"agree": 27, "disagree": 0, "too_close_to_tell": 9}, "mean_difference": 6.84, "mean_absolute_difference_as_percent_of_the_mean_size": 43.8, "mean_absolute_difference_in_changes_between_members_as_percent_of_their_mean_size": 74.0}}}]}